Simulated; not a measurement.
{"material": "P-3m1 Cs₂PtC₂(10-10) on R-3m NaLuS₂(10-11)", "family": "junctions of semiconductors and insulators", "design": {"substrate": "NaLuS2", "film": "Cs2PtC2", "fit": 1}, "method": "One abrupt interface between two stoichiometric slabs in vacuum, at 0 K, with the film strained to the substrate. Indices are on the axes of each space group's standard setting. Each crystal was relaxed beforehand in r²SCAN+rVV10 in VASP. The learned potential PET-MAD ranked its faces and endings, and with D3 chose the arrangement, and but for magnetic metals and some other magnets set the film's thinning and inner displacements and each slab's far face, which DFT holds as they are. r²SCAN+rVV10 in our DFT code (PAW, 480 eV, dipole correction) relaxed up to 6 Å on each side of the interface, and the same atoms of each slab alone, for up to three pairs of endings. The values are those of the pair with the highest work of separation less the cost of its two cuts, which is the potential's less what the bare slabs gain in DFT. Band edges are those of the unstrained bulk crystals in HSE06, plus any spin–orbit shift from r²SCAN in VASP, lined up by the atoms' potentials in each slab's middle, and followed to the interface along any field there.", "check_against_measurements": {"summary": "The valence offsets were compared with published measurements on 103 pairs, whatever face was measured, and the conduction offsets on 40, many of them derived from measured gaps. They were 0.91 and 0.93 eV off (root mean square). Half of the valence offsets were within 0.38 eV, but 19 missed by over 1 eV, and the worst by 3.9 eV. Sorted afterwards, those with a face that is said to be made neutral by a partly filled plane, or with a warning of a field, did no better than predicting no change, and those with a gap of over 6 eV were about 1.2 eV off. The work and the dipole are unchecked. About a fifth of the library was added after this comparison: most of its magnets, ordered alloys and semimetals, every crystal of over 24 atoms, and those with Pr, Nd or a noble gas.", "properties": {"valence offset": {"bar": "missed, with a mean error in a change of 0.92 eV, against a bar of 0.35 and 1.76 for predicting no change", "least_change_taken_as_resolved": "0.95 eV"}, "conduction offset": {"bar": "missed, with a mean error in a change of 0.70 eV, against a bar of 0.35 and 1.42 for predicting no change", "least_change_taken_as_resolved": "0.95 eV"}}}, "known_limit": "Where our DFT code holds a lanthanide's 4f shell in the core, it uses pslibrary's PAW files with an added f projector. That projector was set by agreement with VASP, so a repeat in VASP isn't wholly independent.", "warnings": ["The 4f electrons of Lu are held in the core, as for a trivalent atom, by pslibrary's PAW files with an added f projector that was set by agreement with VASP.", "Nothing tests how far the two crystals would react in time, or whether this interface could be grown. Other faces, endings or oxygen contents can give very different values."], "caution": "Some of these results are doubtful; see the notes after them.", "substrate": {"formula": "NaLuS2", "space_group": "R-3m", "lattice_lengths_A": [3.865, 3.865, 19.616], "face": "(10-11)", "cells_in_the_ending": 2, "outer_planes_before_relaxing": "Na, S₂ at 0.8 Å, Lu₂ at 1.6 Å, S₂ at 2.5 Å", "on_the_relaxed_bare_face": "each element's outermost atom lies at a depth of 0.0 Å for Na, 0.5 Å for S and 1.6 Å for Lu", "hse06_gap_eV": 3.25, "r2scan_rvv10_gap_without_spin_orbit_coupling_eV": 2.73, "spin_orbit_coupling_included": true, "bare_ionisation_energy_eV": 5.63, "bare_electron_affinity_eV": 2.39}, "film": {"formula": "Cs2PtC2", "space_group": "P-3m1", "lattice_lengths_A": [5.638, 5.638, 5.199], "face": "(10-10)", "cells_in_the_ending": 1, "outer_planes_before_relaxing": "Cs, PtC₂ at 1.6 Å", "on_the_relaxed_bare_face": "each element's outermost atom lies at a depth of 0.0 Å for Cs, 1.4 Å for C and 1.4 Å for Pt", "note": "The lattice lengths are the unstrained crystal's, and the bare levels the strained film's.", "hse06_gap_eV": 1.51, "r2scan_rvv10_gap_without_spin_orbit_coupling_eV": 1.31, "spin_orbit_coupling_included": true, "bare_ionisation_energy_eV": 1.98, "bare_electron_affinity_eV": 0.47}, "fit": "5 cells of Cs₂PtC₂(10-10) on 6 of NaLuS₂(10-11), with [1-213] along [1-210], in 153.8 Å² and 269 atoms; the film is strained by +4.4% and +0.5% in the plane and −2.5% along its normal", "values": {"valence_offset_eV": 2.6, "conduction_offset_eV": 0.86, "work_of_separation_J_per_m2": 0.47, "shortest_distance_across_A": 2.42, "interface_dipole_eV": -1.06, "alignment": "staggered (type II), with the lower conduction edge in NaLuS₂ and the higher valence edge in Cs₂PtC₂"}, "standard_errors": {}, "definitions": {"valence_offset_eV": "The film's valence edge less the substrate's.", "conduction_offset_eV": "The film's conduction edge less the substrate's.", "work_of_separation_J_per_m2": "The energy to part the interface into two relaxed slabs, with the film still strained.", "shortest_distance_across_A": "The shortest distance between an atom of the substrate and one of the film.", "interface_dipole_eV": "How far joining raises the film's levels against the substrate's, from where a common vacuum level puts them."}, "search": ["the learned potential PET-MAD, with D3's dispersion, relaxed 32 placings, and has a work of separation of 0.52 J/m² for this one", "NaLuS₂(10-11) is made neutral by a partly filled outer plane, and ends, before relaxing and in 2 cells of its face, in Na, S₂ at 0.8 Å, Lu₂ at 1.6 Å, S₂ at 2.5 Å", "Cs₂PtC₂ ends, before relaxing and in one cell of its face, in Cs, PtC₂ at 1.6 Å"], "other_endings": [], "bonding": "shortest distance across 2.42 Å (C–Na, the film's atom first); contacts within 1.17 times their covalent radii and 0.7 Å of both atoms' shortest: C–Na 2.0 per nm² at 2.42–2.75 Å, Pt–Na 2.0 per nm² at 2.86–3.07 Å, Cs–S 6.5 per nm² at 3.28–3.92 Å, Cs–Lu 0.7 per nm² at 3.80 Å", "structure": {"cell_A": [[-7.73, 0.0, 0.0], [-1.932, -19.9, 0.0], [0.0, 0.0, 57.6]], "symbols": "Na S S Lu Lu S S Na Na S S Lu Lu S S Na Na S S Lu Lu S S Na Na S S Lu Lu S S Na Na S S Lu Lu S S Na Na S S Lu Lu S S Na Na S S Lu Lu S S Na Na S S Lu Lu S S Na Na S S Lu Lu S S Na Na S S Lu Lu S S Na Na S S Lu Lu S S Na Na S S Lu Lu S S Na Na S S Lu Lu S S Na Na S S Lu Lu S S Na Na S S Lu Lu S S Na Na S S Lu Lu S S Na Na S S Lu Lu S S Na Na S S Lu Lu S S Na Cs Pt C C Cs Cs Pt C C Cs Cs Pt C C Cs Cs Pt C C Cs Cs Pt C C Cs Cs Pt C C Cs Cs Pt C C Cs Cs Pt C C Cs Cs Pt C C Cs Cs Pt C C Cs Cs Pt C C Cs Cs Pt C C Cs Cs Pt C C Cs Cs Pt C C Cs Cs Pt C C Cs Cs Pt C C Cs Cs Pt C C Cs Cs Pt C C Cs Cs Pt C C Cs Cs Pt C C Cs Cs Pt C C Cs Cs Pt C C Cs Cs Pt C C Cs Cs Pt C C Cs Cs Pt C C Cs", "substrate_atoms": 144, "positions_from_the_learned_potential_A": [[-1.96, -9.77, 7.15], [-7.76, -8.0, 7.67], [-3.84, -7.92, 7.62], [-3.89, -13.29, 8.67], [-7.71, -13.22, 8.71], [-1.95, -11.45, 9.35], [-5.78, -11.49, 9.39], [-7.69, -9.52, 10.12], [-3.9, -9.5, 10.11], [-5.79, -7.55, 11.08], [-1.94, -7.55, 11.08], [-1.93, -12.47, 11.87], [-5.79, -12.47, 11.86], [-7.73, -10.84, 12.72], [-3.86, -10.84, 12.72], [-5.8, -8.89, 13.52], [-1.93, -8.89, 13.52], [-3.86, -6.93, 14.32], [-7.73, -6.93, 14.32], [-7.73, -11.92, 15.17], [-3.86, -11.92, 15.17], [-5.8, -10.28, 16.02], [-1.93, -10.28, 16.02], [-3.86, -8.32, 16.82], [-7.73, -8.32, 16.82], [-7.73, -13.0, 17.62], [-3.86, -13.0, 17.62], [-5.8, -11.36, 18.47], [-1.93, -11.36, 18.47], [-3.86, -9.71, 19.32], [-7.73, -9.71, 19.32], [-1.93, -7.76, 20.12], [-5.8, -7.76, 20.12], [-5.8, -12.44, 20.92], [-1.93, -12.44, 20.92], [-3.87, -10.81, 21.74], [-7.72, -10.81, 21.74], [-1.93, -9.05, 22.51], [-5.8, -9.07, 22.59], [-7.7, -7.1, 23.55], [-3.87, -7.1, 23.54], [-3.87, -11.8, 24.28], [-7.73, -11.78, 24.28], [-1.94, -10.03, 24.83], [-5.79, -10.04, 24.96], [-7.76, -8.68, 26.03], [-3.82, -8.68, 25.99], [-7.88, -14.45, 27.7], [-3.9, -3.13, 7.15], [-1.96, -1.37, 7.67], [-5.77, -1.29, 7.62], [-5.82, -6.66, 8.67], [-1.91, -6.58, 8.71], [-3.88, -4.82, 9.35], [-7.71, -4.86, 9.39], [-1.9, -2.89, 10.12], [-5.84, -2.87, 10.11], [-7.72, -0.92, 11.08], [-3.88, -0.92, 11.08], [-3.87, -5.83, 11.87], [-7.73, -5.84, 11.86], [-1.93, -4.21, 12.72], [-5.8, -4.21, 12.72], [-7.73, -2.25, 13.52], [-3.86, -2.25, 13.52], [-5.8, -0.3, 14.32], [-1.93, -0.3, 14.32], [-1.93, -5.29, 15.17], [-5.8, -5.29, 15.17], [-7.73, -3.64, 16.02], [-3.86, -3.64, 16.02], [-5.8, -1.69, 16.82], [-1.93, -1.69, 16.82], [-1.93, -6.37, 17.62], [-5.8, -6.37, 17.62], [-7.73, -4.72, 18.47], [-3.86, -4.72, 18.47], [-5.8, -3.08, 19.32], [-1.93, -3.08, 19.32], [-3.86, -1.13, 20.12], [-7.73, -1.13, 20.12], [-7.73, -5.81, 20.92], [-3.86, -5.81, 20.92], [-5.79, -4.18, 21.74], [-1.92, -4.18, 21.74], [-3.85, -2.44, 22.51], [-7.72, -2.46, 22.56], [-1.92, -0.47, 23.44], [-5.82, -0.5, 23.5], [-5.77, -5.14, 24.29], [-1.9, -5.15, 24.39], [-3.83, -3.36, 24.87], [-7.67, -3.35, 24.96], [-1.89, -1.89, 25.88], [-5.71, -2.03, 26.02], [-1.93, -6.94, 27.06], [-7.76, -16.4, 7.15], [-5.82, -14.63, 7.67], [-1.91, -14.56, 7.62], [-0.02, -0.03, 8.67], [-5.78, -19.85, 8.71], [-7.75, -18.08, 9.35], [-3.84, -18.12, 9.39], [-5.76, -16.15, 10.12], [-1.97, -16.14, 10.11], [-3.86, -14.19, 11.08], [-7.74, -14.18, 11.08], [-7.73, -19.1, 11.87], [-3.86, -19.11, 11.86], [-5.8, -17.47, 12.72], [-1.93, -17.47, 12.72], [-3.86, -15.52, 13.52], [-7.73, -15.52, 13.52], [-1.93, -13.56, 14.32], [-5.8, -13.56, 14.32], [-5.8, -18.55, 15.17], [-1.93, -18.55, 15.17], [-3.86, -16.91, 16.02], [-7.73, -16.91, 16.02], [-1.93, -14.96, 16.82], [-5.8, -14.96, 16.82], [-5.8, -19.64, 17.62], [-1.93, -19.64, 17.62], [-3.86, -17.99, 18.47], [-7.73, -17.99, 18.47], [-1.93, -16.35, 19.32], [-5.8, -16.35, 19.32], [-7.73, -14.39, 20.12], [-3.86, -14.39, 20.12], [-3.86, -19.07, 20.92], [-7.73, -19.07, 20.92], [-1.94, -17.44, 21.74], [-5.8, -17.44, 21.73], [-7.74, -15.71, 22.54], [-3.89, -15.72, 22.58], [-5.82, -13.75, 23.59], [-1.95, -13.75, 23.56], [-1.97, -18.46, 24.25], [-5.82, -18.49, 24.28], [-7.78, -16.71, 24.87], [-3.91, -16.71, 24.93], [-5.89, -15.45, 26.07], [-1.97, -15.38, 25.97], [-3.84, -0.14, 26.83], [-0.56, -0.92, 50.45], [-3.85, -0.27, 48.94], [-6.01, -2.74, 48.94], [-5.17, -1.78, 48.94], [-8.66, -19.02, 47.33], [-4.64, -18.74, 45.76], [-7.74, -17.82, 44.2], [-0.2, -0.42, 44.2], [-9.09, -19.31, 44.18], [-4.63, -1.0, 42.62], [-0.59, -0.83, 41.0], [-5.61, -19.81, 39.43], [-5.8, -2.41, 39.44], [-5.04, -1.4, 39.42], [-8.69, -18.91, 37.86], [-4.64, -18.74, 36.24], [-7.74, -17.82, 34.67], [-0.2, -0.42, 34.68], [-9.09, -19.31, 34.66], [-4.55, -0.88, 33.01], [-0.49, -0.49, 31.48], [-5.47, -19.51, 29.73], [-5.78, -2.01, 29.89], [-4.96, -1.04, 29.81], [-9.46, -19.53, 27.8], [-4.03, -4.9, 50.45], [-7.33, -4.25, 48.94], [-1.76, -6.72, 48.94], [-0.92, -5.76, 48.94], [-2.48, -3.1, 47.33], [-6.19, -2.82, 45.76], [-1.55, -1.9, 44.2], [-3.67, -4.4, 44.2], [-2.91, -3.39, 44.18], [-8.11, -4.98, 42.62], [-4.06, -4.81, 41.0], [-7.16, -3.89, 39.43], [-1.55, -6.39, 39.44], [-0.78, -5.38, 39.42], [-2.51, -2.99, 37.86], [-6.19, -2.82, 36.24], [-1.55, -1.9, 34.67], [-3.67, -4.4, 34.68], [-2.91, -3.39, 34.66], [-8.19, -4.86, 33.03], [-4.35, -4.92, 31.54], [-7.02, -3.58, 29.9], [-1.41, -6.08, 29.8], [-0.54, -5.15, 29.83], [-2.68, -3.03, 28.84], [-3.26, -12.86, 50.45], [-6.55, -12.21, 48.94], [-8.71, -14.68, 48.94], [-7.88, -13.72, 48.94], [-1.71, -11.06, 47.33], [-5.42, -10.78, 45.76], [-8.51, -9.86, 44.2], [-2.9, -12.36, 44.2], [-2.14, -11.35, 44.18], [-7.34, -12.94, 42.62], [-3.29, -12.77, 41.0], [-6.38, -11.85, 39.43], [-8.5, -14.35, 39.44], [-7.74, -13.34, 39.42], [-1.73, -10.95, 37.86], [-5.42, -10.78, 36.24], [-8.51, -9.86, 34.67], [-2.9, -12.36, 34.68], [-2.14, -11.35, 34.66], [-7.32, -12.9, 33.11], [-3.35, -12.54, 31.57], [-6.29, -11.51, 29.97], [-8.52, -13.93, 30.03], [-7.65, -13.0, 29.96], [-1.58, -10.49, 28.56], [-7.51, -8.88, 50.45], [-3.08, -8.23, 48.94], [-5.24, -10.7, 48.94], [-4.4, -9.74, 48.94], [-5.96, -7.08, 47.33], [-1.94, -6.8, 45.76], [-5.03, -5.88, 44.2], [-7.15, -8.38, 44.2], [-6.39, -7.37, 44.18], [-3.86, -8.96, 42.62], [-7.54, -8.79, 41.0], [-2.91, -7.87, 39.43], [-5.03, -10.37, 39.44], [-4.26, -9.36, 39.42], [-5.98, -6.97, 37.86], [-1.94, -6.8, 36.24], [-5.03, -5.88, 34.67], [-7.15, -8.38, 34.68], [-6.39, -7.37, 34.66], [-3.8, -8.88, 33.12], [-7.45, -8.51, 31.45], [-2.8, -7.53, 29.89], [-4.96, -10.0, 29.96], [-4.15, -9.02, 29.96], [-5.83, -6.68, 27.98], [-6.74, -16.84, 50.45], [-2.3, -16.19, 48.94], [-4.46, -18.66, 48.94], [-3.62, -17.7, 48.94], [-5.18, -15.04, 47.33], [-8.9, -14.76, 45.76], [-4.26, -13.84, 44.2], [-6.38, -16.34, 44.2], [-5.62, -15.33, 44.18], [-3.09, -16.92, 42.62], [-6.77, -16.75, 41.0], [-2.13, -15.83, 39.43], [-4.25, -18.33, 39.44], [-3.49, -17.32, 39.42], [-5.21, -14.93, 37.86], [-8.9, -14.76, 36.24], [-4.26, -13.84, 34.67], [-6.38, -16.34, 34.68], [-5.62, -15.33, 34.66], [-3.05, -16.78, 33.08], [-6.65, -16.52, 31.09], [-2.06, -15.48, 30.0], [-4.09, -18.05, 29.78], [-3.29, -17.07, 29.87], [-4.08, -13.57, 27.96]], "relaxed_positions_A": [[-1.96, -9.77, 7.15], [-7.76, -8.0, 7.67], [-3.84, -7.92, 7.62], [-3.89, -13.29, 8.67], [-7.71, -13.22, 8.71], [-1.95, -11.45, 9.35], [-5.78, -11.49, 9.39], [-7.69, -9.52, 10.12], [-3.9, -9.5, 10.11], [-5.79, -7.55, 11.08], [-1.94, -7.55, 11.08], [-1.93, -12.47, 11.87], [-5.79, -12.47, 11.86], [-7.73, -10.84, 12.72], [-3.86, -10.84, 12.72], [-5.8, -8.89, 13.52], [-1.93, -8.89, 13.52], [-3.86, -6.93, 14.32], [-7.73, -6.93, 14.32], [-7.73, -11.92, 15.17], [-3.86, -11.92, 15.17], [-5.8, -10.28, 16.02], [-1.93, -10.28, 16.02], [-3.86, -8.32, 16.82], [-7.73, -8.32, 16.82], [-7.73, -13.0, 17.62], [-3.86, -13.0, 17.62], [-5.8, -11.36, 18.47], [-1.93, -11.36, 18.47], [-3.86, -9.71, 19.32], [-7.73, -9.71, 19.32], [-1.93, -7.76, 20.12], [-5.8, -7.76, 20.12], [-5.8, -12.44, 20.92], [-1.93, -12.44, 20.92], [-3.87, -10.81, 21.76], [-7.72, -10.81, 21.76], [-1.93, -9.09, 22.5], [-5.79, -9.11, 22.58], [-7.7, -7.11, 23.58], [-3.86, -7.12, 23.58], [-3.87, -11.8, 24.27], [-7.73, -11.79, 24.26], [-1.93, -10.04, 24.84], [-5.78, -10.05, 24.98], [-7.76, -8.69, 25.99], [-3.81, -8.68, 25.95], [-7.86, -14.57, 27.76], [-3.9, -3.13, 7.15], [-1.96, -1.37, 7.67], [-5.77, -1.29, 7.62], [-5.82, -6.66, 8.67], [-1.91, -6.58, 8.71], [-3.88, -4.82, 9.35], [-7.71, -4.86, 9.39], [-1.9, -2.89, 10.12], [-5.84, -2.87, 10.11], [-7.72, -0.92, 11.08], [-3.88, -0.92, 11.08], [-3.87, -5.83, 11.87], [-7.73, -5.84, 11.86], [-1.93, -4.21, 12.72], [-5.8, -4.21, 12.72], [-7.73, -2.25, 13.52], [-3.86, -2.25, 13.52], [-5.8, -0.3, 14.32], [-1.93, -0.3, 14.32], [-1.93, -5.29, 15.17], [-5.8, -5.29, 15.17], [-7.73, -3.64, 16.02], [-3.86, -3.64, 16.02], [-5.8, -1.69, 16.82], [-1.93, -1.69, 16.82], [-1.93, -6.37, 17.62], [-5.8, -6.37, 17.62], [-7.73, -4.72, 18.47], [-3.86, -4.72, 18.47], [-5.8, -3.08, 19.32], [-1.93, -3.08, 19.32], [-3.86, -1.13, 20.12], [-7.73, -1.13, 20.12], [-7.73, -5.81, 20.92], [-3.86, -5.81, 20.92], [-5.8, -4.18, 21.76], [-1.92, -4.19, 21.77], [-3.85, -2.47, 22.5], [-7.72, -2.48, 22.55], [-1.92, -0.5, 23.47], [-5.82, -0.51, 23.5], [-5.78, -5.13, 24.28], [-1.9, -5.14, 24.33], [-3.85, -3.36, 24.87], [-7.68, -3.35, 24.98], [-1.92, -1.92, 25.88], [-5.73, -1.97, 25.92], [-1.88, -6.97, 27.2], [-7.76, -16.4, 7.15], [-5.82, -14.63, 7.67], [-1.91, -14.56, 7.62], [-0.02, -0.03, 8.67], [-5.78, -19.85, 8.71], [-7.75, -18.08, 9.35], [-3.84, -18.12, 9.39], [-5.76, -16.15, 10.12], [-1.97, -16.14, 10.11], [-3.86, -14.19, 11.08], [-7.74, -14.18, 11.08], [-7.73, -19.1, 11.87], [-3.86, -19.11, 11.86], [-5.8, -17.47, 12.72], [-1.93, -17.47, 12.72], [-3.86, -15.52, 13.52], [-7.73, -15.52, 13.52], [-1.93, -13.56, 14.32], [-5.8, -13.56, 14.32], [-5.8, -18.55, 15.17], [-1.93, -18.55, 15.17], [-3.86, -16.91, 16.02], [-7.73, -16.91, 16.02], [-1.93, -14.96, 16.82], [-5.8, -14.96, 16.82], [-5.8, -19.64, 17.62], [-1.93, -19.64, 17.62], [-3.86, -17.99, 18.47], [-7.73, -17.99, 18.47], [-1.93, -16.35, 19.32], [-5.8, -16.35, 19.32], [-7.73, -14.39, 20.12], [-3.86, -14.39, 20.12], [-3.86, -19.07, 20.92], [-7.73, -19.07, 20.92], [-1.95, -17.44, 21.75], [-5.8, -17.45, 21.76], [-7.74, -15.74, 22.52], [-3.89, -15.75, 22.57], [-5.82, -13.77, 23.61], [-1.94, -13.77, 23.58], [-1.97, -18.47, 24.23], [-5.82, -18.49, 24.26], [-7.78, -16.73, 24.86], [-3.9, -16.72, 24.95], [-5.88, -15.42, 25.99], [-1.96, -15.36, 25.92], [-3.87, -0.19, 26.97], [-0.56, -0.89, 50.42], [-3.86, -0.24, 48.92], [-6.02, -2.71, 48.92], [-5.18, -1.75, 48.92], [-8.67, -18.99, 47.3], [-4.65, -18.71, 45.74], [-7.74, -17.79, 44.17], [-0.2, -0.39, 44.18], [-9.1, -19.28, 44.16], [-4.64, -0.97, 42.6], [-0.59, -0.8, 40.98], [-5.62, -19.78, 39.41], [-5.81, -2.38, 39.42], [-5.04, -1.37, 39.4], [-8.7, -18.88, 37.84], [-4.65, -18.71, 36.22], [-7.74, -17.79, 34.65], [-0.2, -0.39, 34.66], [-9.1, -19.28, 34.64], [-4.57, -0.84, 33.02], [-0.5, -0.53, 31.5], [-5.5, -19.5, 29.75], [-5.77, -2.03, 29.83], [-4.97, -1.05, 29.79], [-9.45, -19.51, 27.91], [-4.04, -4.87, 50.42], [-7.34, -4.22, 48.92], [-1.76, -6.69, 48.92], [-0.93, -5.73, 48.92], [-2.49, -3.07, 47.3], [-6.2, -2.79, 45.74], [-1.56, -1.87, 44.17], [-3.68, -4.37, 44.18], [-2.92, -3.36, 44.16], [-8.12, -4.95, 42.6], [-4.07, -4.78, 40.98], [-7.16, -3.86, 39.41], [-1.56, -6.36, 39.42], [-0.79, -5.35, 39.4], [-2.51, -2.96, 37.84], [-6.2, -2.79, 36.22], [-1.56, -1.87, 34.65], [-3.68, -4.37, 34.66], [-2.92, -3.36, 34.64], [-8.2, -4.85, 33.01], [-4.36, -4.93, 31.54], [-7.0, -3.62, 29.8], [-1.4, -6.11, 29.77], [-0.52, -5.19, 29.75], [-2.67, -3.03, 28.91], [-3.27, -12.83, 50.42], [-6.56, -12.18, 48.92], [-8.72, -14.65, 48.92], [-7.88, -13.69, 48.92], [-1.71, -11.03, 47.3], [-5.43, -10.75, 45.74], [-8.52, -9.83, 44.17], [-2.91, -12.33, 44.18], [-2.15, -11.32, 44.16], [-7.35, -12.91, 42.6], [-3.3, -12.74, 40.98], [-6.39, -11.82, 39.41], [-8.51, -14.32, 39.42], [-7.75, -13.31, 39.4], [-1.74, -10.92, 37.84], [-5.43, -10.75, 36.22], [-8.52, -9.83, 34.65], [-2.91, -12.33, 34.66], [-2.15, -11.32, 34.64], [-7.34, -12.86, 33.1], [-3.34, -12.57, 31.58], [-6.27, -11.54, 29.91], [-8.5, -13.96, 30.01], [-7.62, -13.03, 29.92], [-1.6, -10.55, 28.59], [-7.52, -8.85, 50.42], [-3.08, -8.2, 48.92], [-5.24, -10.67, 48.92], [-4.41, -9.71, 48.92], [-5.97, -7.05, 47.3], [-1.95, -6.77, 45.74], [-5.04, -5.85, 44.17], [-7.16, -8.35, 44.18], [-6.4, -7.34, 44.16], [-3.87, -8.93, 42.6], [-7.55, -8.76, 40.98], [-2.91, -7.84, 39.41], [-5.03, -10.34, 39.42], [-4.27, -9.33, 39.4], [-5.99, -6.94, 37.84], [-1.95, -6.77, 36.22], [-5.04, -5.85, 34.65], [-7.16, -8.35, 34.66], [-6.4, -7.34, 34.64], [-3.81, -8.86, 33.14], [-7.42, -8.52, 31.46], [-2.78, -7.57, 29.9], [-4.94, -10.04, 29.94], [-4.13, -9.06, 29.96], [-5.79, -6.81, 28.12], [-6.75, -16.81, 50.42], [-2.31, -16.16, 48.92], [-4.47, -18.63, 48.92], [-3.63, -17.67, 48.92], [-5.19, -15.01, 47.3], [-8.9, -14.73, 45.74], [-4.27, -13.81, 44.17], [-6.39, -16.31, 44.18], [-5.62, -15.3, 44.16], [-3.09, -16.89, 42.6], [-6.78, -16.72, 40.98], [-2.14, -15.8, 39.41], [-4.26, -18.3, 39.42], [-3.5, -17.29, 39.4], [-5.22, -14.9, 37.84], [-8.9, -14.73, 36.22], [-4.27, -13.81, 34.65], [-6.39, -16.31, 34.66], [-5.62, -15.3, 34.64], [-3.04, -16.76, 33.07], [-6.65, -16.5, 31.24], [-2.04, -15.52, 29.96], [-4.13, -18.04, 29.77], [-3.31, -17.07, 29.84], [-4.08, -13.59, 28.02]], "largest_force_eV_per_A": 0.02}, "notes_on_the_results": {"warnings": ["NaLuS₂'s bare levels, and so the dipole, are those of its partly filled plane, and may be far from a real surface's. So may the line-up, where the crystals hardly bond.", "The joined cell has rearranged, moving an atom of Na in NaLuS₂ by 1.7 Å and an atom of Cs in Cs₂PtC₂ by 1.8 Å, and another search could end elsewhere."]}, "run_times": ["structure search with the learned potential PET-MAD and D3 (269 atoms): 571 s on 16 vCPUs (AMD EPYC).", "r²SCAN+rVV10 potentials and edges of a bulk crystal in our DFT code (4 atoms): 4 s on 16 vCPUs (AMD EPYC).", "HSE06 band edges of a bulk crystal in our DFT code (4 atoms): 17 s on 16 vCPUs (AMD EPYC).", "r²SCAN+rVV10 potentials and edges of a bulk crystal in our DFT code (5 atoms): 6 s on 16 vCPUs (AMD EPYC).", "HSE06 band edges of a bulk crystal in our DFT code (5 atoms): 8 s on 16 vCPUs (AMD EPYC).", "r²SCAN+rVV10 relaxation of a slab in our DFT code (269 atoms): 4,208 s on 60 vCPUs (Intel Xeon).", "r²SCAN+rVV10 single point of a slab in our DFT code (269 atoms): 1,101 s on 60 vCPUs (AMD EPYC).", "r²SCAN+rVV10 relaxation of a slab in our DFT code (144 atoms): 942 s on 16 vCPUs (Intel Xeon).", "r²SCAN+rVV10 single point of a slab in our DFT code (144 atoms): 776 s on 16 vCPUs (AMD EPYC).", "r²SCAN+rVV10 relaxation of a slab in our DFT code (125 atoms): 140 s on 16 vCPUs (AMD EPYC).", "r²SCAN+rVV10 single point of a slab in our DFT code (125 atoms): 157 s on 16 vCPUs (AMD EPYC)."]}